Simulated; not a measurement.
{"material": "Pna2₁ ZnGeN₂(100) on Imma Zn₂SnO₄(101) [spinel (111)]", "family": "junctions of semiconductors and insulators", "design": {"substrate": "Zn2SnO4", "film": "ZnGeN2", "fit": 1}, "method": "One abrupt interface between two stoichiometric slabs in vacuum, at 0 K, with the film strained to the substrate. Indices are on the axes of each space group's standard setting. Each crystal was relaxed beforehand in r²SCAN+rVV10 in VASP. The learned potential PET-MAD ranked its faces and endings, and with D3 chose the arrangement, and but for magnetic metals and some other magnets set the film's thinning and inner displacements and each slab's far face, which DFT holds as they are. r²SCAN+rVV10 in our DFT code (PAW, 480 eV, dipole correction) relaxed up to 6 Å on each side of the interface, and the same atoms of each slab alone, for up to three pairs of endings. The values are those of the pair with the highest work of separation less the cost of its two cuts, which is the potential's less what the bare slabs gain in DFT. Band edges are those of the unstrained bulk crystals in HSE06, plus any spin–orbit shift from r²SCAN in VASP, lined up by the atoms' potentials in each slab's middle, and followed to the interface along any field there.", "check_against_measurements": {"summary": "The valence offsets were compared with published measurements on 103 pairs, whatever face was measured, and the conduction offsets on 40, many of them derived from measured gaps. They were 0.91 and 0.93 eV off (root mean square). Half of the valence offsets were within 0.38 eV, but 19 missed by over 1 eV, and the worst by 3.9 eV. Sorted afterwards, those with a face that is said to be made neutral by a partly filled plane, or with a warning of a field, did no better than predicting no change, and those with a gap of over 6 eV were about 1.2 eV off. The work and the dipole are unchecked. About a fifth of the library was added after this comparison: most of its magnets, ordered alloys and semimetals, every crystal of over 24 atoms, and those with Pr, Nd or a noble gas.", "properties": {"valence offset": {"bar": "missed, with a mean error in a change of 0.92 eV, against a bar of 0.35 and 1.76 for predicting no change", "least_change_taken_as_resolved": "0.95 eV"}, "conduction offset": {"bar": "missed, with a mean error in a change of 0.70 eV, against a bar of 0.35 and 1.42 for predicting no change", "least_change_taken_as_resolved": "0.95 eV"}}}, "known_limit": "Our DFT code often warns that a k-mesh, which is shifted off Γ, lacks the crystal's symmetry. For 107 bulk crystals with that warning, the HSE06 gaps were within 0.1 eV of VASP's. Its effect on the slabs is untested.", "warnings": ["Zn₂SnO₄ is a small ordered cell, which stands for a crystal whose mixed atoms are usually disordered. Its gap and band edges may differ from a random one's by a few tenths of an eV.", "Nothing tests how far the two crystals would react in time, or whether this interface could be grown. Other faces, endings or oxygen contents can give very different values."], "caution": "Some of these results are doubtful; see the notes after them.", "substrate": {"formula": "Zn2SnO4", "space_group": "Imma", "lattice_lengths_A": [5.984, 6.236, 8.66], "face": "(101)", "cells_in_the_ending": 2, "outer_planes_before_relaxing": "Zn, Zn₂ at 0.7 Å, O₈ at 1.3 Å, Zn₂Sn₄ at 2.5 Å", "on_the_relaxed_bare_face": "each element's outermost atom lies at a depth of 0.0 Å for Zn, 0.9 Å for O and 2.1 Å for Sn", "hse06_gap_eV": 2.82, "r2scan_rvv10_gap_without_spin_orbit_coupling_eV": 1.53, "spin_orbit_coupling_included": true, "bare_ionisation_energy_eV": 6.17, "bare_electron_affinity_eV": 3.35}, "film": {"formula": "ZnGeN2", "space_group": "Pna2_1", "lattice_lengths_A": [5.439, 6.42, 5.182], "face": "(100)", "cells_in_the_ending": 1, "outer_planes_before_relaxing": "ZnGeN₂, ZnGeN₂ at 1.0 Å, ZnGeN₂ at 2.8 Å", "on_the_relaxed_bare_face": "each element's outermost atom lies at a depth of 0.0 Å for N, 0.3 Å for Zn and 0.5 Å for Ge", "note": "The lattice lengths are the unstrained crystal's, and the bare levels the strained film's.", "hse06_gap_eV": 3.26, "r2scan_rvv10_gap_without_spin_orbit_coupling_eV": 2.27, "spin_orbit_coupling_included": true, "bare_ionisation_energy_eV": 6.9, "bare_electron_affinity_eV": 3.64}, "fit": "2 cells of ZnGeN₂(100) on 2 of Zn₂SnO₄(101), with [010] along [1-1-1], in 65.6 Å² and 252 atoms; the film is strained by +3.7% and −4.9% in the plane and +1.0% along its normal", "values": {"valence_offset_eV": 1.09, "conduction_offset_eV": 1.54, "work_of_separation_J_per_m2": 2.19, "shortest_distance_across_A": 1.88, "interface_dipole_eV": 1.83, "alignment": "staggered (type II), with the lower conduction edge in Zn₂SnO₄ and the higher valence edge in ZnGeN₂"}, "standard_errors": {}, "definitions": {"valence_offset_eV": "The film's valence edge less the substrate's.", "conduction_offset_eV": "The film's conduction edge less the substrate's.", "work_of_separation_J_per_m2": "The energy to part the interface into two relaxed slabs, with the film still strained.", "shortest_distance_across_A": "The shortest distance between an atom of the substrate and one of the film.", "interface_dipole_eV": "How far joining raises the film's levels against the substrate's, from where a common vacuum level puts them."}, "search": ["the learned potential PET-MAD, with D3's dispersion, relaxed 32 placings, and has a work of separation of 2.17 J/m² for this one", "Zn₂SnO₄(101) is made neutral by a partly filled outer plane, and ends, before relaxing and in 2 cells of its face, in Zn, Zn₂ at 0.7 Å, O₈ at 1.3 Å, Zn₂Sn₄ at 2.5 Å", "ZnGeN₂ ends, before relaxing and in one cell of its face, in ZnGeN₂, ZnGeN₂ at 1.0 Å, ZnGeN₂ at 2.8 Å", "Zn₂SnO₄'s indices are on its ordered cell's axes, and its (101) is the (111) face of its parent spinel"], "other_endings": [], "bonding": "shortest distance across 1.88 Å (Ge–O, the film's atom first); contacts within 1.17 times their covalent radii and 0.7 Å of both atoms' shortest: Ge–O 3.0 per nm² at 1.88–2.00 Å, N–Zn 4.6 per nm² at 1.89–1.97 Å, Zn–O 1.5 per nm² at 2.12 Å, Zn–Zn 1.5 per nm² at 2.55 Å", "structure": {"cell_A": [[-2.939, 5.365, 0.0], [-9.296, -5.365, 0.0], [0.0, 0.0, 56.0]], "symbols": "Zn Zn Zn O O O O O O O O Zn Sn Sn Zn Sn Sn O O O O O O O O Zn Zn Zn Zn Zn Zn O O O O O O O O Zn Sn Sn Zn Sn Sn O O O O O O O O Zn Zn Zn Zn Zn Zn O O O O O O O O Zn Sn Sn Zn Sn Sn O O O O O O O O Zn Zn Zn Zn Zn Zn O O O O O O O O Zn Sn Sn Zn Sn Sn O O O O O O O O Zn Zn Zn Zn Zn Zn O O O O O O O O Zn Sn Sn Zn Sn Sn O O O O O O O O Zn Zn Zn N Zn Ge N N Ge Zn N N Zn Ge N N Ge Zn N N Zn Ge N N Ge Zn N N Zn Ge N N Ge Zn N N Zn Ge N N Ge Zn N N Zn Ge N N Ge Zn N N Zn Ge N N Ge Zn N N Zn Ge N N Ge Zn N N Zn Ge N N Ge Zn N N Zn Ge N N Ge Zn N N Zn Ge N N Ge Zn N N Zn Ge N N Ge Zn N N Zn Ge N N Ge Zn N N Zn Ge N N Ge Zn N", "substrate_atoms": 140, "positions_from_the_learned_potential_A": [[-8.64, -0.34, 6.64], [-8.95, -3.84, 7.47], [-5.72, 1.66, 7.45], [-1.22, 0.62, 7.7], [-8.89, -1.94, 7.56], [-7.39, 0.72, 7.52], [-5.74, 3.48, 7.64], [-10.18, 0.59, 7.53], [-4.17, 0.65, 7.66], [-2.55, 3.33, 7.73], [-5.85, -1.99, 7.79], [-7.27, -1.12, 8.98], [-8.78, 1.63, 8.81], [-10.42, -1.15, 8.83], [-4.16, 4.21, 8.62], [-2.67, 1.54, 8.74], [-4.25, -1.08, 8.73], [-8.86, -0.19, 9.87], [-2.79, -0.18, 9.94], [-10.46, -2.86, 9.98], [-7.3, 2.49, 9.97], [-7.28, -2.9, 10.0], [-11.84, -0.32, 9.99], [-4.04, 2.52, 9.95], [-5.73, -0.32, 10.01], [-8.88, -3.86, 10.62], [-5.61, 1.56, 10.58], [-5.78, -1.98, 11.27], [-2.7, 3.38, 11.23], [-8.97, -0.12, 11.96], [-2.85, -0.12, 11.96], [-10.57, -1.11, 12.57], [-8.87, 1.76, 12.57], [-4.45, -1.11, 12.57], [-2.76, 1.76, 12.57], [-7.32, -1.1, 12.57], [-4.14, 4.26, 12.57], [-8.91, -3.78, 12.58], [-5.74, 1.59, 12.58], [-7.31, 2.52, 13.72], [-5.84, -0.16, 13.72], [-7.43, -2.85, 13.72], [-10.49, -2.85, 13.72], [-11.96, -0.16, 13.72], [-4.25, 2.52, 13.72], [-5.95, -1.91, 14.87], [-2.77, 3.45, 14.87], [-10.48, 0.78, 14.88], [-4.37, 0.78, 14.88], [-7.23, 0.78, 14.88], [-8.93, -2.08, 14.88], [-1.11, 0.78, 14.88], [-5.75, 3.28, 14.88], [-8.84, -0.2, 15.49], [-2.72, -0.2, 15.49], [-5.85, 1.65, 16.19], [-9.03, -3.71, 16.19], [-6.04, -1.86, 16.88], [-2.86, 3.51, 16.88], [-7.64, -2.84, 17.49], [-5.95, 0.02, 17.49], [-4.47, 2.52, 17.49], [-12.06, 0.02, 17.49], [-7.33, 2.53, 17.49], [-10.51, -2.84, 17.49], [-8.93, -0.15, 17.5], [-2.81, -0.15, 17.5], [-4.38, 0.79, 18.65], [-5.85, 3.47, 18.65], [-7.44, 0.79, 18.65], [-10.5, 0.79, 18.65], [-9.03, -1.9, 18.65], [-1.33, 0.79, 18.65], [-5.96, 1.72, 19.8], [-9.14, -3.65, 19.8], [-7.56, -0.96, 19.8], [-4.38, 4.41, 19.8], [-4.3, -0.95, 19.81], [-8.94, 1.55, 19.81], [-10.42, -0.95, 19.81], [-2.82, 1.55, 19.81], [-5.91, -1.94, 20.41], [-2.73, 3.43, 20.41], [-2.92, -0.08, 21.11], [-9.04, -0.08, 21.11], [-6.05, 1.77, 21.8], [-9.23, -3.59, 21.8], [-7.66, 0.79, 22.41], [-3.02, -1.71, 22.41], [-1.54, 0.79, 22.41], [-9.14, -1.71, 22.41], [-4.4, 0.8, 22.42], [-10.52, 0.8, 22.42], [-6.0, -1.88, 22.42], [-2.82, 3.48, 22.42], [-4.4, 4.42, 23.57], [-2.93, 1.73, 23.57], [-4.52, -0.95, 23.57], [-7.58, -0.95, 23.57], [-9.04, 1.73, 23.57], [-10.63, -0.95, 23.57], [-3.03, -0.02, 24.72], [-9.15, -0.02, 24.72], [-7.57, 2.67, 24.73], [-10.75, -2.69, 24.73], [-4.32, 2.68, 24.73], [-6.01, -0.18, 24.73], [-7.49, -2.69, 24.73], [-12.13, -0.18, 24.73], [-5.92, 1.69, 25.25], [-9.1, -3.68, 25.37], [-2.89, 3.59, 26.0], [-6.17, -1.82, 26.01], [-3.11, 0.03, 26.69], [-9.25, 0.03, 26.73], [-4.73, -0.96, 27.28], [-2.92, 1.9, 27.32], [-10.87, -0.92, 27.29], [-6.21, -3.44, 27.39], [-4.38, 4.49, 27.36], [-7.57, -0.96, 27.41], [-5.97, 1.71, 27.26], [-9.21, -3.65, 27.4], [-10.7, -2.62, 28.45], [-12.2, 0.01, 28.58], [-4.46, 2.68, 28.36], [-7.53, 2.63, 28.29], [-6.09, -0.02, 28.45], [-7.69, -2.72, 28.64], [-3.01, 3.57, 29.61], [-6.11, -1.71, 29.87], [-4.61, 0.94, 29.46], [-10.7, 0.88, 29.58], [-1.34, 0.8, 30.02], [-6.04, 3.44, 29.39], [-7.4, 0.98, 29.69], [-9.24, -1.91, 29.51], [-3.15, -0.16, 30.06], [-9.13, -0.11, 30.07], [-6.0, 1.97, 30.71], [-7.75, 2.57, 49.36], [-6.14, 3.46, 49.07], [-4.58, 0.79, 48.84], [-6.06, -0.1, 49.1], [-3.03, -0.02, 48.5], [-1.34, 0.85, 48.46], [-7.58, 0.92, 48.4], [-4.63, 2.48, 48.2], [-5.54, -1.54, 46.61], [-3.8, -0.47, 46.46], [-5.24, 2.26, 46.4], [-6.87, 1.37, 46.4], [-5.22, 3.94, 45.64], [-3.62, 4.95, 45.62], [-6.81, -0.43, 45.56], [-3.98, 1.27, 45.47], [-4.85, -2.75, 43.85], [-5.96, 3.59, 43.77], [-4.49, 0.91, 43.71], [-6.08, -0.11, 43.67], [-3.09, 0.03, 42.9], [-1.42, 0.91, 42.86], [-7.56, 0.9, 42.8], [-4.66, 2.48, 42.72], [-5.51, -1.55, 41.1], [-3.77, -0.44, 41.02], [-5.22, 2.25, 40.96], [-6.88, 1.37, 40.93], [-5.22, 3.92, 40.15], [-3.63, 4.93, 40.11], [-6.81, -0.43, 40.05], [-3.99, 1.27, 39.97], [-4.85, -2.75, 38.36], [-5.96, 3.59, 38.28], [-4.49, 0.91, 38.22], [-6.08, -0.11, 38.18], [-3.09, 0.03, 37.4], [-1.42, 0.91, 37.36], [-7.56, 0.9, 37.31], [-4.66, 2.48, 37.23], [-5.51, -1.53, 35.6], [-3.76, -0.45, 35.57], [-5.21, 2.24, 35.48], [-6.89, 1.38, 35.39], [-5.21, 3.93, 34.74], [-3.62, 4.93, 34.6], [-6.86, -0.46, 34.57], [-3.97, 1.24, 34.56], [-4.85, -2.69, 32.8], [-3.04, -1.72, 32.91], [-4.45, 0.92, 32.79], [-6.03, -0.12, 32.61], [-3.05, 0.05, 32.02], [-1.4, 0.91, 31.88], [-7.7, 0.8, 32.24], [-4.71, 2.5, 31.98], [-3.1, 5.25, 49.36], [-10.78, 0.78, 49.07], [-9.23, -1.89, 48.84], [-1.42, 2.58, 49.1], [-7.68, -2.7, 48.5], [-5.99, -1.83, 48.46], [-2.93, 3.6, 48.4], [-9.28, -0.2, 48.2], [-0.89, 1.14, 46.61], [-8.44, -3.15, 46.46], [-9.88, -0.42, 46.4], [-2.23, 4.06, 46.4], [-9.87, 1.25, 45.64], [-8.27, 2.27, 45.62], [-2.16, 2.25, 45.56], [-8.63, -1.41, 45.47], [-0.2, -0.07, 43.85], [-10.61, 0.91, 43.77], [-9.14, -1.78, 43.71], [-1.43, 2.58, 43.67], [-7.74, -2.65, 42.9], [-6.07, -1.77, 42.86], [-2.91, 3.59, 42.8], [-9.31, -0.21, 42.72], [-0.86, 1.13, 41.1], [-8.41, -3.12, 41.02], [-9.87, -0.43, 40.96], [-2.23, 4.05, 40.93], [-9.87, 1.23, 40.15], [-8.28, 2.25, 40.11], [-2.17, 2.25, 40.05], [-8.64, -1.41, 39.97], [-0.2, -0.07, 38.36], [-10.61, 0.91, 38.28], [-9.14, -1.78, 38.22], [-1.43, 2.58, 38.18], [-7.74, -2.65, 37.4], [-6.07, -1.77, 37.36], [-2.91, 3.59, 37.31], [-9.31, -0.21, 37.23], [-0.87, 1.13, 35.59], [-8.43, -3.13, 35.54], [-9.86, -0.43, 35.47], [-2.23, 4.05, 35.42], [-9.88, 1.24, 34.7], [-5.38, -3.1, 34.62], [-2.16, 2.26, 34.52], [-8.66, -1.45, 34.52], [-3.13, 5.26, 32.8], [-10.66, 0.91, 32.76], [-9.14, -1.78, 32.7], [-1.46, 2.6, 32.58], [-7.73, -2.67, 32.03], [-6.2, -1.8, 31.83], [-3.03, 3.51, 31.7], [-9.29, -0.16, 31.98]], "relaxed_positions_A": [[-8.64, -0.34, 6.64], [-8.95, -3.84, 7.47], [-5.72, 1.66, 7.45], [-1.22, 0.62, 7.7], [-8.89, -1.94, 7.56], [-7.39, 0.72, 7.52], [-5.74, 3.48, 7.64], [-10.18, 0.59, 7.53], [-4.17, 0.65, 7.66], [-2.55, 3.33, 7.73], [-5.85, -1.99, 7.79], [-7.27, -1.12, 8.98], [-8.78, 1.63, 8.81], [-10.42, -1.15, 8.83], [-4.16, 4.21, 8.62], [-2.67, 1.54, 8.74], [-4.25, -1.08, 8.73], [-8.86, -0.19, 9.87], [-2.79, -0.18, 9.94], [-10.46, -2.86, 9.98], [-7.3, 2.49, 9.97], [-7.28, -2.9, 10.0], [-11.84, -0.32, 9.99], [-4.04, 2.52, 9.95], [-5.73, -0.32, 10.01], [-8.88, -3.86, 10.62], [-5.61, 1.56, 10.58], [-5.78, -1.98, 11.27], [-2.7, 3.38, 11.23], [-8.97, -0.12, 11.96], [-2.85, -0.12, 11.96], [-10.57, -1.11, 12.57], [-8.87, 1.76, 12.57], [-4.45, -1.11, 12.57], [-2.76, 1.76, 12.57], [-7.32, -1.1, 12.57], [-4.14, 4.26, 12.57], [-8.91, -3.78, 12.58], [-5.74, 1.59, 12.58], [-7.31, 2.52, 13.72], [-5.84, -0.16, 13.72], [-7.43, -2.85, 13.72], [-10.49, -2.85, 13.72], [-11.96, -0.16, 13.72], [-4.25, 2.52, 13.72], [-5.95, -1.91, 14.87], [-2.77, 3.45, 14.87], [-10.48, 0.78, 14.88], [-4.37, 0.78, 14.88], [-7.23, 0.78, 14.88], [-8.93, -2.08, 14.88], [-1.11, 0.78, 14.88], [-5.75, 3.28, 14.88], [-8.84, -0.2, 15.49], [-2.72, -0.2, 15.49], [-5.85, 1.65, 16.19], [-9.03, -3.71, 16.19], [-6.04, -1.86, 16.88], [-2.86, 3.51, 16.88], [-7.64, -2.84, 17.49], [-5.95, 0.02, 17.49], [-4.47, 2.52, 17.49], [-12.06, 0.02, 17.49], [-7.33, 2.53, 17.49], [-10.51, -2.84, 17.49], [-8.93, -0.15, 17.5], [-2.81, -0.15, 17.5], [-4.38, 0.79, 18.65], [-5.85, 3.47, 18.65], [-7.44, 0.79, 18.65], [-10.5, 0.79, 18.65], [-9.03, -1.9, 18.65], [-1.33, 0.79, 18.65], [-5.96, 1.72, 19.8], [-9.14, -3.65, 19.8], [-7.56, -0.96, 19.8], [-4.38, 4.41, 19.8], [-4.3, -0.95, 19.81], [-8.94, 1.55, 19.81], [-10.42, -0.95, 19.81], [-2.82, 1.55, 19.81], [-5.91, -1.94, 20.41], [-2.73, 3.43, 20.41], [-2.92, -0.08, 21.11], [-9.04, -0.08, 21.11], [-6.05, 1.77, 21.8], [-9.23, -3.59, 21.8], [-7.66, 0.79, 22.41], [-3.02, -1.71, 22.41], [-1.54, 0.79, 22.41], [-9.14, -1.71, 22.41], [-4.4, 0.8, 22.42], [-10.52, 0.8, 22.42], [-6.0, -1.88, 22.42], [-2.82, 3.48, 22.42], [-4.4, 4.42, 23.57], [-2.93, 1.73, 23.57], [-4.52, -0.95, 23.57], [-7.58, -0.95, 23.57], [-9.04, 1.73, 23.57], [-10.63, -0.95, 23.57], [-3.03, -0.02, 24.72], [-9.15, -0.02, 24.72], [-7.57, 2.67, 24.73], [-10.75, -2.69, 24.73], [-4.32, 2.68, 24.73], [-6.01, -0.18, 24.73], [-7.49, -2.69, 24.73], [-12.13, -0.18, 24.73], [-5.92, 1.69, 25.28], [-9.11, -3.68, 25.4], [-2.89, 3.59, 26.01], [-6.17, -1.82, 26.03], [-3.11, 0.03, 26.7], [-9.25, 0.03, 26.75], [-4.74, -0.96, 27.28], [-2.93, 1.9, 27.31], [-10.87, -0.91, 27.29], [-6.22, -3.43, 27.38], [-4.38, 4.49, 27.35], [-7.57, -0.96, 27.4], [-5.98, 1.72, 27.27], [-9.21, -3.64, 27.4], [-10.71, -2.63, 28.46], [-12.2, 0.01, 28.58], [-4.46, 2.69, 28.37], [-7.55, 2.64, 28.3], [-6.1, -0.02, 28.46], [-7.69, -2.72, 28.65], [-3.02, 3.58, 29.6], [-6.11, -1.71, 29.84], [-4.62, 0.94, 29.46], [-10.71, 0.88, 29.57], [-1.34, 0.8, 30.01], [-6.05, 3.44, 29.39], [-7.41, 0.98, 29.69], [-9.24, -1.9, 29.5], [-3.15, -0.16, 30.07], [-9.14, -0.11, 30.08], [-6.01, 1.97, 30.72], [-7.74, 2.56, 49.37], [-6.12, 3.46, 49.08], [-4.57, 0.79, 48.85], [-6.05, -0.11, 49.12], [-3.02, -0.02, 48.52], [-1.33, 0.85, 48.47], [-7.57, 0.92, 48.41], [-4.62, 2.48, 48.21], [-5.53, -1.55, 46.62], [-3.78, -0.47, 46.47], [-5.23, 2.26, 46.41], [-6.86, 1.37, 46.41], [-5.21, 3.93, 45.65], [-3.61, 4.95, 45.63], [-6.8, -0.43, 45.57], [-3.97, 1.27, 45.48], [-4.84, -2.75, 43.86], [-5.95, 3.59, 43.78], [-4.48, 0.9, 43.72], [-6.07, -0.11, 43.68], [-3.08, 0.02, 42.91], [-1.41, 0.91, 42.87], [-7.55, 0.9, 42.81], [-4.65, 2.47, 42.73], [-5.5, -1.55, 41.11], [-3.75, -0.44, 41.03], [-5.21, 2.25, 40.98], [-6.87, 1.37, 40.94], [-5.21, 3.91, 40.16], [-3.62, 4.93, 40.12], [-6.8, -0.44, 40.06], [-3.98, 1.27, 39.98], [-4.84, -2.75, 38.37], [-5.95, 3.59, 38.29], [-4.48, 0.9, 38.23], [-6.07, -0.11, 38.19], [-3.08, 0.02, 37.41], [-1.41, 0.91, 37.38], [-7.55, 0.9, 37.32], [-4.65, 2.47, 37.24], [-5.5, -1.54, 35.61], [-3.75, -0.46, 35.58], [-5.2, 2.24, 35.49], [-6.88, 1.37, 35.4], [-5.19, 3.93, 34.75], [-3.62, 4.92, 34.61], [-6.85, -0.47, 34.58], [-3.96, 1.23, 34.57], [-4.84, -2.68, 32.81], [-3.02, -1.71, 32.92], [-4.44, 0.92, 32.81], [-6.02, -0.12, 32.62], [-3.04, 0.05, 32.02], [-1.4, 0.91, 31.88], [-7.69, 0.81, 32.25], [-4.71, 2.49, 31.98], [-3.09, 5.25, 49.37], [-10.77, 0.78, 49.08], [-9.22, -1.89, 48.85], [-1.4, 2.58, 49.12], [-7.67, -2.71, 48.52], [-5.97, -1.84, 48.47], [-2.92, 3.6, 48.41], [-9.27, -0.2, 48.21], [-0.88, 1.13, 46.62], [-8.43, -3.16, 46.47], [-9.87, -0.42, 46.41], [-2.21, 4.05, 46.41], [-9.85, 1.25, 45.65], [-8.26, 2.27, 45.63], [-2.15, 2.25, 45.57], [-8.62, -1.42, 45.48], [-0.19, -0.07, 43.86], [-10.6, 0.9, 43.78], [-9.13, -1.78, 43.72], [-1.42, 2.57, 43.68], [-7.73, -2.66, 42.91], [-6.06, -1.78, 42.87], [-2.9, 3.58, 42.81], [-9.29, -0.21, 42.73], [-0.85, 1.13, 41.11], [-8.4, -3.12, 41.03], [-9.85, -0.43, 40.98], [-2.22, 4.05, 40.94], [-9.86, 1.23, 40.16], [-8.27, 2.24, 40.12], [-2.16, 2.24, 40.06], [-8.63, -1.41, 39.98], [-0.19, -0.07, 38.37], [-10.6, 0.9, 38.29], [-9.13, -1.78, 38.23], [-1.42, 2.57, 38.19], [-7.73, -2.66, 37.41], [-6.06, -1.78, 37.38], [-2.9, 3.58, 37.32], [-9.29, -0.21, 37.24], [-0.86, 1.13, 35.6], [-8.42, -3.14, 35.55], [-9.85, -0.44, 35.48], [-2.22, 4.05, 35.43], [-9.86, 1.24, 34.71], [-5.37, -3.1, 34.63], [-2.15, 2.25, 34.54], [-8.65, -1.46, 34.53], [-3.12, 5.26, 32.81], [-10.66, 0.91, 32.78], [-9.13, -1.78, 32.71], [-1.45, 2.6, 32.59], [-7.73, -2.67, 32.03], [-6.19, -1.8, 31.84], [-3.03, 3.51, 31.72], [-9.28, -0.15, 31.99]], "largest_force_eV_per_A": 0.051}, "notes_on_the_results": {"warnings": ["Zn₂SnO₄'s bare levels, and so the dipole, are those of its partly filled plane, and may be far from a real surface's. So may the line-up, where the crystals hardly bond."]}, "run_times": ["structure search with the learned potential PET-MAD and D3 (252 atoms): 756 s on 16 vCPUs (AMD EPYC).", "r²SCAN+rVV10 potentials and edges of a bulk crystal in our DFT code, 2 runs (14 to 16 atoms): 10 s each on 16 vCPUs (AMD EPYC).", "HSE06 band edges of a bulk crystal in our DFT code, 2 runs (14 to 16 atoms): 15 to 16 s each on 16 vCPUs (AMD EPYC).", "r²SCAN+rVV10 relaxation of a slab in our DFT code, 3 runs (112 to 252 atoms): 181 to 1,048 s each on 16 vCPUs (Intel Xeon).", "r²SCAN+rVV10 single point of a slab in our DFT code, 3 runs (112 to 252 atoms): 105 to 314 s each on 16 vCPUs (AMD EPYC, Intel Xeon)."]}